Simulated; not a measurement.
{"formula": "V6Ga2P", "space_group": "P-62m", "property": "magnetic ground state among collinear orders", "method": {"name": "r²SCAN", "program": "dft", "known_error": "On metals of V to Ni other than oxides and halides in our tests, it told rightly whether a magnet has a net moment or is an antiferromagnet in 82 of 96, made strong magnets' net moments 14% too large on average, and gave moments to 13 of 22 that have no magnetic order. Its competing phases and elements may have used any of our builds. Put on one zero, their energies agreed within 0.13 meV per atom in nine of ten, but about one magnetic run in fifty ended in another state."}, "notes": ["The moments are spins alone, and a site's is that within a sphere whose radius is about 0.4 of its atom's shortest bond.", "A label such as V1 counts that element's sites, in the structure's order.", "Plain r²SCAN's moments in the antiferromagnetic metals that we tested were about right where the measured ones are large, but 1 to 2 μB too high where those are about 2 μB or less. Plain r²SCAN also gives moments, small or large, to many metals that have no magnetic order."], "caution": "Some of these results are doubtful; see the notes after them.", "values": {"magnetic_order": "antiferromagnetic", "kind_of_order_is_decided_in_this_method": true, "net_moment_μB_per_formula_unit": 0.0, "site_moments_μB": {"V1": [1.01, -1.01, 0.86, -0.86], "V2": [1.06, -1.06]}, "list_of_orders": [{"order": "the ground state's order (spins opposed in all of the V1–V2 pairs at 2.71 Å and 1/3 at 3.00 Å)", "energy_meV_per_magnetic_atom": -15.0}, {"order": "spins opposed in all of the V1–V2 pairs at 2.71 Å and all at 3.00 Å", "energy_meV_per_magnetic_atom": -8.8}, {"order": "no moments", "energy_meV_per_magnetic_atom": 0}]}, "structure": {"cell": {"a": 6.772, "c": 3.128}, "sites": [["V", "3f", 0.2543, 0, 0], ["V", "3g", 0.6324, 0, 0.5], ["Ga", "2c", "1/3", "2/3", 0], ["P", "1b", 0, 0, 0.5]], "relaxed_in": "r²SCAN", "starting_structure": "a guess, made by putting other elements into another crystal's structure, and relaxing or resizing it with learned potentials"}, "ground_state": {"method": "r²SCAN", "program": "dft", "energy_above_hull_meV_per_atom": 15}, "notes_on_the_results": {"notes": ["By their coarse meshes of k-points, the list's energies can be several meV off.", "Spins are opposed in all of the V1–V2 pairs at 2.71 Å and in none of the V1–V1 pairs at 2.98 Å.", "This is the lowest state found from 24 collinear starts. The list's distances and energies, per V, are from rougher runs with fewer k-points, on one structure close to the final one. With the two compared states relaxed and with the full k-points, this state lies 7.8 meV per V below the state without moments.", "In its magnetic order, a distortion strains the crystal by up to 0.3% and shifts atoms by up to 0.02 Å, which is averaged out in the structure that is given."]}}